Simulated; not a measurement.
{"material": "I4₁/amd Sn(100) on R-3m GeSb₂Te₄(0001)", "family": "metals on semiconductors and insulators", "design": {"substrate": "GeSb2Te4", "film": "Sn", "fit": 1}, "method": "One abrupt interface between two stoichiometric slabs in vacuum, at 0 K, with the film strained to the substrate. Indices are on the axes of each space group's standard setting. Each crystal was relaxed beforehand in r²SCAN+rVV10 in VASP. The learned potential PET-MAD ranked its faces and endings, and with D3 chose the arrangement, and but for magnetic metals and some other magnets set the film's thinning and inner displacements and each slab's far face, which DFT holds as they are. r²SCAN+rVV10 in our DFT code (PAW, 480 eV, dipole correction) relaxed up to 6 Å on each side of the interface, and the same atoms of each slab alone, for up to three pairs of endings. The values are those of the pair with the highest work of separation less the cost of its two cuts, which is the potential's less what the bare slabs gain in DFT. Band edges are those of the unstrained bulk crystals in HSE06, plus any spin–orbit shift, lined up by the atoms' potentials in each slab's middle, and followed to the interface along any field there. The spin–orbit shifts of GeSb₂Te₄ are HSE06's own, on that build. They're how far the whole zone's edges move, against the mean potential, when the coupling is turned on.", "check_against_measurements": {"summary": "The barriers were compared with published measurements on 249 pairs, whatever face was measured and with a pair's two barriers related by its measured gap, and were 0.45 eV off for electrons and 0.53 for holes (root mean square), with the largest misses on wide gaps. Their differences between two substrates under one metal beat predicting none, though for electrons only narrowly without the gaps of over 5 eV, but those between two metals on one substrate didn't: they were 0.44 eV off against 0.38, though 70% of those measured at 0.2 eV or more had the right sign. The works were compared with those of 62 pairs, mostly from liquid drops on ceramics or glass and then raised by 28% (the median by which the solid metals' calculated surface energies exceed their liquids' measured surface tensions), and were 0.76 J/m² too high on average, most of all on nitrides, SiC and diamond, and their differences were worse than predicting none (1.04 against 0.54 J/m²). The dipole is unchecked. Where two metals' barriers were calculated to differ by 0.65 eV or more, the measured difference was typically a third of that, so a ranking of metals is the calculation's, and may not hold in real contacts. The 25 electron barriers that were calculated at 0.6 eV or less, with 1.5 eV or more for holes, were 0.5 eV too low on average. About a fifth of the library was added after this comparison: most of its magnets, ordered alloys and semimetals, every crystal of over 24 atoms, and those with Pr, Nd or a noble gas. Eleven electron barriers with those metals, seven of them Cr's, were then 0.77 eV off, or 0.43 without Cr on BN, which was 2.2 eV too low. Three more were stopped unfinished.", "properties": {"electron barrier": {"bar": "missed, with an error in a change of substrate of 0.63 eV, against a bar of 0.40 and 1.31 for predicting no change", "least_change_taken_as_resolved": "0.65 eV"}, "hole barrier": {"bar": "missed, with an error in a change of substrate of 0.80 eV, against a bar of 0.40 and 1.71 for predicting no change", "least_change_taken_as_resolved": "0.8 eV"}}, "failed": {"a barrier's change between two metals on one substrate": "an error of 0.44 eV, against a bar of 0.40 and 0.38 for predicting no change", "work of separation": "an error in a change of 1.04 J/m², against a bar of 0.45 and 0.54 for predicting no change"}}, "known_limit": "Against measurements of liquid metals on crystals with a gap, this method's works of separation did worse than predicting no change. They are those of ideal, clean faces, and can be many times the measured ones, above all on diamond, SiC and nitrides. Our DFT code often warns that a k-mesh, which is shifted off Γ, lacks the crystal's symmetry. For 107 bulk crystals with that warning, the HSE06 gaps were within 0.1 eV of VASP's. Its effect on the slabs is untested.", "warnings": ["GeSb₂Te₄ is a small ordered cell, which stands for a crystal whose mixed atoms are usually disordered. Its gap and band edges may differ from a random one's by a few tenths of an eV.", "Nothing tests how far the two crystals would react in time, or whether this interface could be grown. Other faces, endings or oxygen contents can give very different values."], "caution": "Some of these results are doubtful; see the notes after them.", "substrate": {"formula": "GeSb2Te4", "space_group": "R-3m", "lattice_lengths_A": [4.26, 4.26, 41.25], "face": "(0001)", "cells_in_the_ending": 1, "outer_planes_before_relaxing": "Te, Sb at 1.7 Å", "on_the_relaxed_bare_face": "each element's outermost atom lies at a depth of 0.0 Å for Te, 1.7 Å for Sb and 5.4 Å for Ge", "hse06_gap_eV": 0.12, "r2scan_rvv10_gap_without_spin_orbit_coupling_eV": 0.31, "spin_orbit_coupling_included": true, "bare_ionisation_energy_eV": 4.57, "bare_electron_affinity_eV": 4.44}, "film": {"formula": "Sn", "space_group": "I4_1/amd", "lattice_lengths_A": [5.836, 5.836, 3.185], "face": "(100)", "cells_in_the_ending": 1, "outer_planes_before_relaxing": "Sn₂, Sn₂ at 2.9 Å", "note": "The lattice lengths are the unstrained crystal's, and the bare levels the strained film's.", "bare_work_function_eV": 4.16}, "fit": "6 cells of Sn(100) on 7 of GeSb₂Te₄(0001), with [013] along [41-50], in 110.0 Å² and 146 atoms; the film is strained by +2.1% and −3.5% in the plane and +1.4% along its normal", "values": {"electron_barrier_eV": -0.1, "hole_barrier_eV": 0.22, "work_of_separation_J_per_m2": 0.44, "shortest_distance_across_A": 3.27, "interface_dipole_eV": -0.18}, "standard_errors": {"electron_barrier_eV": 0.1, "hole_barrier_eV": 0.1, "interface_dipole_eV": 0.1}, "definitions": {"electron_barrier_eV": "The substrate's conduction edge less the Fermi level.", "hole_barrier_eV": "The Fermi level less the substrate's valence edge.", "work_of_separation_J_per_m2": "The energy to part the interface into two relaxed slabs, with the film still strained.", "shortest_distance_across_A": "The shortest distance between an atom of the substrate and one of the film.", "interface_dipole_eV": "How far joining raises the film's levels against the substrate's, from where a common vacuum level puts them.", "standard_errors": "Rough allowances for tied endings, a field in a slab, charge in r²SCAN's bands or a semimetal's gap on the k-mesh. They aren't statistical, and leave out the method's own error."}, "search": ["the learned potential PET-MAD, with D3's dispersion, relaxed 32 placings, and has a work of separation of 0.41 J/m² for this one", "GeSb₂Te₄ ends, before relaxing and in one cell of its face, in Te, Sb at 1.7 Å", "Sn ends, before relaxing and in one cell of its face, in Sn₂, Sn₂ at 2.9 Å"], "other_endings": [], "bonding": "shortest distance across 3.27 Å (Sn–Te, the film's atom first); contacts within 1.17 times their covalent radii and 0.7 Å of both atoms' shortest: none", "structure": {"cell_A": [[-2.13, 11.067, 0.0], [-8.52, -7.378, 0.0], [0.0, 0.0, 50.4]], "symbols": "Te Sb Te Ge Te Sb Te Te Sb Te Ge Te Sb Te Te Sb Te Ge Te Sb Te Te Sb Te Ge Te Sb Te Te Sb Te Ge Te Sb Te Te Sb Te Ge Te Sb Te Te Sb Te Ge Te Sb Te Te Sb Te Ge Te Sb Te Te Sb Te Ge Te Sb Te Te Sb Te Ge Te Sb Te Te Sb Te Ge Te Sb Te Te Sb Te Ge Te Sb Te Te Sb Te Ge Te Sb Te Te Sb Te Ge Te Sb Te Sn Sn Sn Sn Sn Sn Sn Sn Sn Sn Sn Sn Sn Sn Sn Sn Sn Sn Sn Sn Sn Sn Sn Sn Sn Sn Sn Sn Sn Sn Sn Sn Sn Sn Sn Sn Sn Sn Sn Sn Sn Sn Sn Sn Sn Sn Sn Sn", "substrate_atoms": 98, "positions_from_the_learned_potential_A": [[-6.39, -1.23, 6.96], [-4.25, -2.46, 8.66], [-6.39, -3.69, 10.67], [-6.39, -1.23, 12.33], [-4.26, -2.46, 14.02], [-4.26, -0.0, 16.03], [-6.39, -1.23, 17.73], [-4.26, -2.46, 20.68], [-6.39, -3.69, 22.38], [-6.39, -1.23, 24.39], [-4.26, -2.46, 26.08], [-4.26, -0.01, 27.76], [-6.37, -1.2, 29.72], [-4.27, -2.47, 31.48], [-8.52, 2.46, 6.96], [-6.38, 1.23, 8.66], [-8.52, 0.0, 10.67], [-8.52, 2.46, 12.33], [-6.39, 1.23, 14.02], [-6.39, 3.69, 16.03], [-8.52, 2.46, 17.73], [-6.39, 1.23, 20.68], [-8.52, 0.0, 22.38], [-8.52, 2.46, 24.39], [-6.39, 1.23, 26.08], [-6.39, 3.68, 27.76], [-8.5, 2.48, 29.72], [-6.38, 1.25, 31.48], [-4.26, 2.46, 6.96], [-2.12, 1.23, 8.66], [-4.26, 0.0, 10.67], [-4.26, 2.46, 12.33], [-2.13, 1.23, 14.02], [-2.13, 3.69, 16.03], [-4.26, 2.46, 17.73], [-2.13, 1.23, 20.68], [-4.26, 0.0, 22.38], [-4.26, 2.46, 24.39], [-2.13, 1.23, 26.08], [-2.13, 3.69, 27.74], [-4.25, 2.46, 29.74], [-2.12, 1.23, 31.47], [-6.39, 6.15, 6.96], [-4.25, 4.92, 8.66], [-6.39, 3.69, 10.67], [-6.39, 6.15, 12.33], [-4.26, 4.92, 14.02], [-4.26, 7.38, 16.03], [-6.39, 6.15, 17.73], [-4.26, 4.92, 20.68], [-6.39, 3.69, 22.38], [-6.39, 6.15, 24.39], [-4.26, 4.92, 26.08], [-4.27, 7.39, 27.75], [-6.46, 6.18, 29.73], [-4.27, 4.92, 31.46], [-8.52, -4.92, 6.96], [-8.51, 4.92, 8.66], [-8.52, -7.38, 10.67], [-8.52, -4.92, 12.33], [-8.52, 4.92, 14.02], [-6.39, -3.69, 16.03], [-8.52, -4.92, 17.73], [-8.52, 4.92, 20.68], [-10.65, 3.69, 22.38], [-8.52, -4.92, 24.39], [-8.52, 4.92, 26.08], [-6.38, -3.68, 27.75], [-8.55, -4.93, 29.73], [-8.53, 4.93, 31.49], [-2.13, 6.15, 6.96], [-8.51, -2.46, 8.66], [-2.13, 3.69, 10.67], [-2.13, 6.15, 12.33], [-8.52, -2.46, 14.02], [-8.52, -0.0, 16.03], [-2.13, 6.15, 17.73], [-8.52, -2.46, 20.68], [-2.13, 3.69, 22.38], [-2.13, 6.15, 24.39], [-8.52, -2.46, 26.08], [-8.52, -0.0, 27.76], [-2.12, 6.15, 29.75], [-8.53, -2.44, 31.48], [-2.13, -1.23, 6.96], [-2.12, 8.61, 8.66], [-4.26, 7.38, 10.67], [-2.13, -1.23, 12.33], [-2.13, 8.61, 14.02], [-0.0, -0.0, 16.03], [-2.13, -1.23, 17.73], [-2.13, 8.61, 20.68], [-4.26, 7.38, 22.38], [-2.13, -1.23, 24.39], [-2.13, 8.61, 26.08], [-0.0, 0.0, 27.77], [-2.14, -1.29, 29.73], [-2.13, 8.6, 31.48], [-4.86, 1.48, 43.43], [-8.2, 1.04, 43.44], [-8.01, 0.82, 40.47], [-5.05, 1.71, 40.47], [-4.83, 1.44, 37.53], [-8.25, 1.08, 37.52], [-8.05, 0.86, 34.54], [-5.03, 1.65, 34.55], [-9.12, -2.21, 43.43], [-3.94, 4.73, 43.44], [-3.75, 4.5, 40.47], [-9.31, -1.98, 40.47], [-9.09, -2.25, 37.54], [-3.99, 4.77, 37.55], [-3.75, 4.46, 34.52], [-9.33, -1.95, 34.53], [-2.73, -0.98, 43.43], [-6.07, -1.42, 43.44], [-5.88, -1.64, 40.47], [-2.92, -0.75, 40.47], [-2.7, -1.02, 37.52], [-6.12, -1.38, 37.53], [-5.93, -1.6, 34.57], [-2.92, -0.76, 34.56], [-6.99, -4.67, 43.43], [-1.81, 2.27, 43.44], [-1.62, 2.04, 40.47], [-7.18, -4.44, 40.47], [-6.96, -4.7, 37.52], [-1.86, 2.32, 37.54], [-1.58, 2.07, 34.53], [-7.14, -4.44, 34.54], [-2.73, 7.63, 43.43], [-6.07, 7.19, 43.44], [-5.88, 6.96, 40.47], [-2.92, 7.85, 40.47], [-2.7, 7.59, 37.53], [-6.12, 7.23, 37.52], [-5.92, 6.96, 34.55], [-2.97, 7.85, 34.52], [-6.99, 3.94, 43.43], [-10.33, 3.5, 43.44], [-10.14, 3.27, 40.47], [-7.18, 4.17, 40.47], [-6.96, 3.91, 37.52], [-10.37, 3.54, 37.51], [-10.17, 3.29, 34.54], [-7.15, 4.12, 34.52]], "relaxed_positions_A": [[-6.39, -1.23, 6.96], [-4.25, -2.46, 8.66], [-6.39, -3.69, 10.67], [-6.39, -1.23, 12.33], [-4.26, -2.46, 14.02], [-4.26, 0.0, 16.03], [-6.39, -1.23, 17.73], [-4.26, -2.46, 20.68], [-6.39, -3.69, 22.38], [-6.39, -1.23, 24.39], [-4.26, -2.46, 26.08], [-4.26, -0.0, 27.75], [-6.37, -1.2, 29.73], [-4.27, -2.45, 31.47], [-8.52, 2.46, 6.96], [-6.38, 1.23, 8.66], [-8.52, 0.0, 10.67], [-8.52, 2.46, 12.33], [-6.39, 1.23, 14.02], [-6.39, 3.69, 16.03], [-8.52, 2.46, 17.73], [-6.39, 1.23, 20.68], [-8.52, 0.0, 22.38], [-8.52, 2.46, 24.39], [-6.39, 1.23, 26.08], [-6.39, 3.69, 27.75], [-8.5, 2.48, 29.74], [-6.4, 1.24, 31.48], [-4.26, 2.46, 6.96], [-2.12, 1.23, 8.66], [-4.26, 0.0, 10.67], [-4.26, 2.46, 12.33], [-2.13, 1.23, 14.02], [-2.13, 3.69, 16.03], [-4.26, 2.46, 17.73], [-2.13, 1.23, 20.68], [-4.26, 0.0, 22.38], [-4.26, 2.46, 24.39], [-2.13, 1.23, 26.08], [-2.13, 3.69, 27.75], [-4.26, 2.46, 29.75], [-2.13, 1.23, 31.48], [-6.39, 6.15, 6.96], [-4.25, 4.92, 8.66], [-6.39, 3.69, 10.67], [-6.39, 6.15, 12.33], [-4.26, 4.92, 14.02], [-4.26, 7.38, 16.03], [-6.39, 6.15, 17.73], [-4.26, 4.92, 20.68], [-6.39, 3.69, 22.38], [-6.39, 6.15, 24.39], [-4.26, 4.92, 26.08], [-4.26, 7.38, 27.75], [-6.43, 6.17, 29.74], [-4.27, 4.92, 31.46], [-8.52, -4.92, 6.96], [-8.51, 4.92, 8.66], [-8.52, -7.38, 10.67], [-8.52, -4.92, 12.33], [-8.52, 4.92, 14.02], [-6.39, -3.69, 16.03], [-8.52, -4.92, 17.73], [-8.52, 4.92, 20.68], [-10.65, 3.69, 22.38], [-8.52, -4.92, 24.39], [-8.52, 4.92, 26.08], [-6.39, -3.69, 27.75], [-8.53, -4.94, 29.75], [-8.53, 4.92, 31.49], [-2.13, 6.15, 6.96], [-8.51, -2.46, 8.66], [-2.13, 3.69, 10.67], [-2.13, 6.15, 12.33], [-8.52, -2.46, 14.02], [-8.52, 0.0, 16.03], [-2.13, 6.15, 17.73], [-8.52, -2.46, 20.68], [-2.13, 3.69, 22.38], [-2.13, 6.15, 24.39], [-8.52, -2.46, 26.08], [-8.53, 0.0, 27.75], [-2.12, 6.16, 29.76], [-8.52, -2.45, 31.47], [-2.13, -1.23, 6.96], [-2.12, 8.61, 8.66], [-4.26, 7.38, 10.67], [-2.13, -1.23, 12.33], [-2.13, 8.61, 14.02], [0.0, 0.0, 16.03], [-2.13, -1.23, 17.73], [-2.13, 8.61, 20.68], [-4.26, 7.38, 22.38], [-2.13, -1.23, 24.39], [-2.13, 8.61, 26.08], [-0.01, -0.0, 27.75], [-2.13, -1.26, 29.73], [-2.13, 8.62, 31.48], [-4.87, 1.48, 43.55], [-8.21, 1.04, 43.55], [-8.02, 0.82, 40.59], [-5.06, 1.71, 40.59], [-4.93, 1.55, 37.61], [-8.15, 0.97, 37.59], [-8.21, 0.97, 34.64], [-4.87, 1.54, 34.67], [-9.13, -2.2, 43.55], [-3.95, 4.73, 43.55], [-3.76, 4.51, 40.59], [-9.32, -1.98, 40.59], [-9.21, -2.13, 37.64], [-3.88, 4.65, 37.65], [-3.93, 4.7, 34.7], [-9.17, -2.18, 34.69], [-2.74, -0.98, 43.55], [-6.08, -1.42, 43.55], [-5.89, -1.64, 40.59], [-2.93, -0.75, 40.59], [-2.81, -0.91, 37.61], [-6.02, -1.49, 37.61], [-6.05, -1.42, 34.68], [-2.77, -0.96, 34.68], [-7.0, -4.66, 43.55], [-1.82, 2.27, 43.55], [-1.63, 2.05, 40.59], [-7.19, -4.44, 40.59], [-7.08, -4.6, 37.59], [-1.74, 2.2, 37.63], [-1.79, 2.24, 34.67], [-7.02, -4.58, 34.64], [-2.74, 7.63, 43.55], [-6.08, 7.19, 43.55], [-5.89, 6.96, 40.59], [-2.93, 7.86, 40.59], [-2.82, 7.7, 37.62], [-6.02, 7.11, 37.61], [-6.07, 7.12, 34.67], [-2.79, 7.66, 34.67], [-7.0, 3.94, 43.55], [-10.34, 3.5, 43.55], [-10.15, 3.28, 40.59], [-7.19, 4.17, 40.59], [-7.07, 4.01, 37.59], [-10.27, 3.43, 37.59], [-10.32, 3.48, 34.64], [-7.03, 3.94, 34.63]], "largest_force_eV_per_A": 0.048}, "notes_on_the_results": {"warnings": ["Spin–orbit coupling may close or invert GeSb₂Te₄'s gap, so its edges may be out by a few tenths of an eV.", "A negative barrier's size isn't reliable, since the edges were corrected after the charge had settled, and the k-mesh misses the band's extremum. It means that there is little or no barrier, and that the other is about the gap.", "In the joined cell, through much of the slab of Sn, some distances between neighbours have changed by about 0.4 Å beyond any strain, so it may no longer have the structure that is named.", "The comparison with measurements had no search of the whole zone, and took every spin–orbit shift from r²SCAN, so it doesn't test how the edges of GeSb₂Te₄ are found here."]}, "run_times": ["structure search with the learned potential PET-MAD and D3 (146 atoms): 203 s on 16 vCPUs (AMD EPYC).", "r²SCAN+rVV10 potentials and edges of a bulk crystal in our DFT code (7 atoms): 18 s on 16 vCPUs (Intel Xeon).", "HSE06 band edges of a bulk crystal in our DFT code (7 atoms): 31 s on 16 vCPUs (AMD EPYC).", "r²SCAN+rVV10 relaxation of a slab in our DFT code, 3 runs (48 to 146 atoms): 147 to 581 s each on 16 vCPUs (Intel Xeon).", "r²SCAN+rVV10 single point of a slab in our DFT code (146 atoms): 276 s on 60 vCPUs (AMD EPYC).", "r²SCAN+rVV10 single point of a slab in our DFT code, 2 runs (48 to 98 atoms): 93 to 665 s each on 16 vCPUs (Intel Xeon).", "HSE06 band edges of GeSb₂Te₄, at listed points and over the zone, in our DFT code (7 atoms): 35 s on 16 vCPUs (Intel Xeon).", "HSE06 band edges of GeSb₂Te₄ over the zone, without and with spin–orbit coupling, each started from r²SCAN, in our DFT code (7 atoms): 131 s on 16 vCPUs (Intel Xeon)."]}